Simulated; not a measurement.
{"formula": "YB12H12", "space_group": "C2/c", "property": "magnetic ground state among collinear orders", "method": {"name": "r²SCAN", "program": "dft", "known_error": "On insulators without a U in our tests, it told rightly whether a magnet has a net moment or is an antiferromagnet in 124 of 135, missed measured ordered moments by 0.4 μB on average, and gave an order to 9 of 22 that really have none. Its competing phases and elements may have used any of our builds. Put on one zero, their energies agreed within 0.13 meV per atom in nine of ten, but about one magnetic run in fifty ended in another state."}, "notes": ["The moments are spins alone, and a site's is that within a sphere whose radius is about 0.4 of its atom's shortest bond."], "caution": "Some of these results are doubtful; see the notes after them.", "values": {"magnetic_order": "antiferromagnetic", "kind_of_order_is_decided_in_this_method": true, "net_moment_μB_per_formula_unit": 0.0, "site_moments_μB": {"Y": [0.24, -0.24]}, "list_of_orders": [{"order": "the ground state's order (spins opposed in none of the Y–Y pairs at 6.68 Å, none at 7.03 Å and all at 7.11 Å)", "energy_meV_per_magnetic_atom": -7.2}, {"order": "spins opposed in none of the Y–Y pairs at 6.68 Å, all at 7.03 Å and all at 7.11 Å", "energy_meV_per_magnetic_atom": -6.0}, {"order": "spins opposed in all of the Y–Y pairs at 6.68 Å, half at 7.03 Å and half at 7.11 Å", "energy_meV_per_magnetic_atom": -5.4}, {"order": "spins opposed in all of the Y–Y pairs at 6.68 Å, half at 7.03 Å and all at 7.11 Å", "energy_meV_per_magnetic_atom": -5.0}, {"order": "parallel spins", "energy_meV_per_magnetic_atom": 0}]}, "structure": {"cell": {"a": 6.683, "b": 12.378, "c": 12.407, "beta": 91.78}, "sites": [["Y", "4e", 0, 0.1907, 0.25], ["B", "8f", 0.0429, 0.1408, 0.8867], ["B", "8f", 0.0874, 0.0258, 0.8051], ["B", "8f", 0.0889, 0.2567, 0.805], ["B", "8f", 0.1582, 0.2119, 0.6755], ["B", "8f", 0.1615, 0.0689, 0.6742], ["B", "8f", 0.2384, 0.1407, 0.7932], ["H", "8f", 0.0761, 0.1413, -0.0187], ["H", "8f", 0.0913, 0.3576, 0.1718], ["H", "8f", 0.1545, 0.0545, 0.3486], ["H", "8f", 0.1605, 0.3378, 0.8435], ["H", "8f", 0.2239, 0.4804, 0.3779], ["H", "8f", 0.2254, 0.2392, 0.3808]], "relaxed_in": "r²SCAN", "starting_structure": "a guess, made by putting other elements into another crystal's structure, and relaxing or resizing it with learned potentials"}, "ground_state": {"method": "r²SCAN", "program": "dft", "energy_above_hull_meV_per_atom": 0}, "notes_on_the_results": {"notes": ["By their coarse meshes of k-points, the list's energies can be several meV off.", "In a separate calculation of its elastic constants at 0 K, a strain lowered the structure's energy, so it came out mechanically unstable. These values are for it undistorted.", "Spins are parallel out to 7.03 Å, and opposed in all of the Y–Y pairs at 7.11 Å and in all at 7.29 Å. The spins form alternating (001) layers, 6.2 Å apart. With its spins parallel, the net moment is 1.00 μB per formula unit, which counts the spin outside the spheres too.", "This is the lowest state found from 15 collinear starts. The list's distances and energies, per Y, are from rougher runs with fewer k-points, on the structure relaxed from parallel spins. With the two compared states relaxed and with the full k-points, this state lies 7.7 meV per Y below parallel spins. The list leaves out further states, from −4.6 up.", "Where a spin is spread over several atoms, as here, the gap in r²SCAN was typically about half of HSE06's in our tests."]}}